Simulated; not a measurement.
{"formula": "LiInAs", "space_group": "P-3m1", "property": "effective masses", "method": {"name": "r²SCAN without spin–orbit coupling or phonons, as the bare bands' conductivity masses, averaged over each edge's carriers at 300 K", "program": "The DFT code and BoltzTraP2 26.3.1", "known_error": "In our tests against HSE06 with spin–orbit coupling, r²SCAN's mean masses were 8% off for the electrons of 12 semiconductors and 13% off for the holes of nine, which were mostly too light."}, "notes": ["A carrier's mass is the harmonic mean over directions.", "The distance to the next band is the least at one k-point, among the states within 0.1 eV of the edge.", "Spin–orbit coupling on its heavy atoms can change the masses markedly."], "caution": "The crystal's structure or ground state is in some doubt; see the notes after the results.", "structure": {"cell": {"a": 4.212, "c": 8.925}, "sites": [["Li", "2d", "1/3", "2/3", 0.0937], ["In", "2c", 0, 0, 0.3434], ["As", "2d", "1/3", "2/3", 0.7945]], "relaxed_in": "r²SCAN", "starting_structure": "a guess, made by putting other elements into another crystal's structure, and relaxing or resizing it with learned potentials"}, "values": {"electron_mass_mₑ": 0.07, "electron_masses_by_direction_mₑ": {"in the ab plane": 0.096, "along c": 0.045}, "electron_density_of_states_mass_mₑ": 0.067, "effective_density_of_conduction_states_at_300_K_per_cm3": 4.4e+17, "conduction_bottom_at": "A", "distance_to_the_next_conduction_band_eV": 1.31, "hole_mass_mₑ": 0.15, "hole_masses_by_direction_mₑ": {"in the ab plane": 0.94, "along c": 0.057}, "hole_density_of_states_mass_mₑ": 0.35, "effective_density_of_valence_states_at_300_K_per_cm3": 5.1e+18, "valence_top_at": "A", "distance_to_the_next_valence_band_eV": 0.92}, "ground_state": {"method": "r²SCAN", "program": "dft", "energy_above_hull_meV_per_atom": 0, "magnetic_order": "none"}, "notes_on_the_results": {"notes": ["The remaining notes are on the crystal's structure and ground state.", "In r²SCAN, a gap as narrow as this crystal's is often half the real one, or less."]}, "run_times": {"this_property": ["r²SCAN single point with band energies, 4 runs (6 atoms, 243 k-points): from 8 s (bands at 54 k-points) to 10 s (bands at 172 k-points) on 4 vCPUs (Intel Xeon), summing to 37 s.", "r²SCAN single point with band energies, 2 runs (6 atoms, 243 k-points, bands at 320 k-points): 5 to 6 s each on 16 vCPUs (Intel Xeon).", "BoltzTraP2, band interpolation and Boltzmann transport (6 atoms, 2 bands, 485 irreducible k-points): 24 s on 4 vCPUs (Intel Xeon).", "Together these used 7.0 vCPU-minutes."]}}